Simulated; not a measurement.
{"formula": "Ag7Te6F31", "space_group": "P1", "property": "Bader charges", "method": {"name": "r²SCAN, with Bader's analysis of the density", "program": "our DFT code", "known_error": "In our tests on over 100 crystals, our DFT code's and VASP's mean charges of an element differed by 0.01 e in the median, and by about 0.3 e at most, in perchlorates, where our DFT code's match a calculation with all the electrons."}, "notes": ["Sites are numbered by element in the order of the structure's list, and are given only where an element's atoms differ by 0.05 e or more.", "A Bader charge is not an oxidation state: in a salt it's usually smaller, and in an alloy it also counts how the atoms share the space.", "Our own script averages the atoms' charges, and gives any maximum of the density on a bond between two like atoms of a non-metal or metalloid to those atoms.", "The values leave out spin–orbit coupling.", "The remaining notes are on the crystal's structure and ground state.", "r²SCAN puts Cu's and Ag's filled d levels too high, so such a compound's gap is typically 1 to 2 eV too narrow, and can close.", "With spin–orbit coupling a gap in r²SCAN is usually too narrow, so it needn't be nearer the real one than the gap without."], "caution": "The crystal's structure or ground state is in some doubt; see the notes after the results.", "structure": {"cell": {"a": 9.312, "b": 9.364, "c": 9.366, "alpha": 107.94, "beta": 108.57, "gamma": 108.74}, "sites": [["Ag", "1a", 0, 0, 0], ["Ag", "1a", 0.0267, 0.6211, 0.1547], ["Ag", "1a", 0.1921, 0.9886, 0.6084], ["Ag", "1a", 0.3219, 0.7174, 0.8882], ["Ag", "1a", 0.3959, 0.432, 0.1716], ["Ag", "1a", 0.5453, 0.4557, 0.7789], ["Ag", "1a", 0.5714, 0.821, 0.6213], ["Te", "1a", 0.1605, 0.4135, 0.4311], ["Te", "1a", 0.4124, 0.0372, 0.3423], ["Te", "1a", 0.6146, 0.1906, 0.0029], ["Te", "1a", 0.7617, 0.8391, 0.2208], ["Te", "1a", 0.8461, 0.6003, 0.5823], ["Te", "1a", 0.9881, 0.2595, 0.7643], ["F", "1a", 0.0325, 0.8401, 0.7135], ["F", "1a", 0.1347, 0.6152, 0.5238], ["F", "1a", 0.1203, 0.4542, -0.0008], ["F", "1a", 0.1387, 0.1905, 0.8823], ["F", "1a", 0.1729, 0.8988, 0.15], ["F", "1a", 0.1939, 0.3779, 0.7467], ["F", "1a", 0.2229, 0.2561, 0.2487], ["F", "1a", 0.3056, 0.5707, 0.3745], ["F", "1a", 0.3078, 0.8691, 0.4027], ["F", "1a", 0.3565, 0.163, 0.5184], ["F", "1a", 0.4118, 0.6046, 0.6869], ["F", "1a", 0.4279, 0.0505, 0.0338], ["F", "1a", 0.4431, 0.2482, 0.9023], ["F", "1a", 0.4403, 0.8485, 0.2053], ["F", "1a", 0.478, 1.0009, 0.7651], ["F", "1a", 0.551, 0.6093, 0.0736], ["F", "1a", 0.6153, 0.0686, 0.5251], ["F", "1a", 0.6539, 0.4, 0.5479], ["F", "1a", 0.6563, 0.9016, 0.0452], ["F", "1a", 0.6547, 0.3779, 0.2051], ["F", "1a", 0.6749, 0.6663, 0.4581], ["F", "1a", 0.735, 0.3613, 0.9356], ["F", "1a", 0.7854, 0.7005, 0.7507], ["F", "1a", 0.813, 0.7304, 0.0485], ["F", "1a", 0.842, 0.1038, 0.8323], ["F", "1a", 0.9136, 0.7526, 0.3346], ["F", "1a", 0.9384, 0.316, 0.4502], ["F", "1a", 0.9435, 0.0543, 0.5766], ["F", "1a", 0.9739, 0.0273, 0.2769], ["F", "1a", 0.9943, 0.5784, 0.7728], ["F", "1a", 0.9903, 0.3669, 0.2176]], "relaxed_in": "r²SCAN", "starting_structure": "a guess, made by putting other elements into another crystal's structure, and relaxing or resizing it with learned potentials"}, "values": {"mean_charges_e": {"Ag": 0.84, "Te": 2.77, "F": -0.73}, "charges_of_unlike_sites_e": {"F1": -0.72, "F2": -0.73, "F3": -0.73, "F4": -0.7, "F5": -0.72, "F6": -0.73, "F7": -0.75, "F8": -0.72, "F9": -0.7, "F10": -0.73, "F11": -0.74, "F12": -0.73, "F13": -0.7, "F14": -0.73, "F15": -0.73, "F16": -0.73, "F17": -0.73, "F18": -0.73, "F19": -0.74, "F20": -0.73, "F21": -0.73, "F22": -0.73, "F23": -0.71, "F24": -0.7, "F25": -0.74, "F26": -0.73, "F27": -0.75, "F28": -0.73, "F29": -0.72, "F30": -0.73, "F31": -0.72}, "mean_basin_volumes_Å3": {"Ag": 19.6, "Te": 15.1, "F": 13.7}}, "ground_state": {"method": "r²SCAN", "program": "our DFT code", "energy_above_hull_meV_per_atom": 5, "magnetic_order": "none"}, "notes_on_the_results": {"notes": ["The remaining notes are on the crystal's structure and ground state.", "The ground state's band edges weren't searched for again with spin–orbit coupling, so its gap with that may be too wide."]}, "run_times": {"this_property": ["Our DFT code, r²SCAN single point with Bader charges (44 atoms, 4×4×4 k-mesh): 97 s on 16 vCPUs (Intel Xeon)."]}}